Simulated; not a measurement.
{"formula": "Mg4NiZn3", "space_group": "P4/mmm", "property": "plasma frequency and Fermi velocity", "method": {"name": "r²SCAN", "program": "The DFT code and BoltzTraP2 26.3.1", "known_error": "In our tests on 28 metals, its plasma frequencies missed the measured ones by 13% in the median and were mostly too high, most of all in the magnets Fe and FeSn, at 1.7 and 2.6 times the measured."}, "notes": ["BoltzTraP2 interpolated the bands from 960 irreducible k-points. The sums over the Fermi surface are at 300 K, without spin–orbit coupling. The plasma frequency is Drude's, unscreened. All electrons are taken to have one mean free path λ, which isn't calculated. Correlations that make electrons heavier are left out."], "values": {"plasma_frequency_eV": 6.65, "rms_fermi_velocity_1e5_m_per_s": 9.11, "resistivity_times_mean_free_path_1e-16_ohm_m2": 11.0, "lowest_plasma_frequency_eV": 5.84, "highest_plasma_frequency_eV": 7.02, "resistivity_times_mean_free_path_along_best_axis_1e-16_ohm_m2": 10.2, "resistivity_times_mean_free_path_along_worst_axis_1e-16_ohm_m2": 13.1}, "structure": {"cell": {"a": 3.156, "c": 13.117}, "sites": [["Mg", "2g", 0, 0, 0.1087], ["Mg", "2g", 0, 0, 0.3679], ["Ni", "1c", 0.5, 0.5, 0], ["Zn", "1d", 0.5, 0.5, 0.5], ["Zn", "2h", 0.5, 0.5, 0.2345]], "relaxed_in": "r²SCAN", "starting_structure": "a guess, made by putting other elements into a known structure and scaling its cell"}, "ground_state": {"method": "r²SCAN", "program": "dft", "energy_above_hull_meV_per_atom": 104, "magnetic_order": "none"}, "notes_on_the_results": {"notes": ["The plasma frequency is 7.02 eV in the ab plane and 5.84 along c, with a root mean square of 6.65. On their own k-mesh, these sums have 0.33 states per eV and atom at the Fermi level.", "The resistivity times λ is 10.2 × 10⁻¹⁶ Ω m² in the ab plane and 13.1 along c, with a harmonic mean of 11.0."]}, "run_times": {"this_property": ["r²SCAN single point with band energies, 2 runs (8 atoms, 324 k-points): 12 s (bands at 77 k-points) and 14 s (bands at 162 k-points) on 4 vCPUs (AMD EPYC).", "r²SCAN single point with band energies, 5 runs (8 atoms, 324 k-points): from 8 s (bands at 396 k-points) to 15 s (bands at 960 k-points) on 16 vCPUs (AMD EPYC), summing to 49 s.", "BoltzTraP2, band interpolation and Boltzmann transport, 4 runs (8 atoms, 5 bands): from 10 s (396 irreducible k-points) to 16 s (77 irreducible k-points) on 4 vCPUs (AMD EPYC), summing to 50 s.", "Together these used 18 vCPU-minutes."]}}